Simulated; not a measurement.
{"formula": "Sc2PtAu", "space_group": "Pmc2_1", "property": "orbital make-up of the electronic states", "method": {"name": "r²SCAN, with Löwdin's projections of the states", "program": "our DFT code", "known_error": "In our tests on 61 crystals, our DFT code and VASP agreed within 0.05 eV on a centre and 1 point on a share nine times in ten, but another choice of orbitals often changes a share by 10 to 60% of itself, and typically moves a centre by 0.1 eV, or by 0.3 for an early metal's d and 0.7 for a metal's p."}, "notes": ["Our DFT code projects the states on free atoms' orbitals, made orthogonal by Löwdin's method, and our own script averages over energy, so counts and shares are approximate.", "A shell's centre is the mean energy of the middle 80% of its filled states, over all its element's atoms, and its marks are the means around their 10% and 90% points. Its count includes its share of the bonds, so a formally empty shell has one too.", "Energies are from the Fermi level, and states are counted down to −12 eV, or −17 for Sc 3d. A shell may have gaps between its marks, so its centre is a mean and needn't be a level. Weight in a distant band can pull a mark far out, and the centre too.", "Densities of states are of both spins, and are converged to about 5%, except beside narrow peaks and in dips. Those at the Fermi level are averaged over about 0.1 eV, so beside a steep edge they take in its tail.", "The rest of the states lies in shells that aren't named, such as most elements' outer s, or in no orbital, as between the atoms. Most metals' empty p shells aren't projected on, so their neighbours' counts and shares take in part of that weight.", "The d shell of Sc is wide enough to take in part of the neighbours' states, so its weight in the filled states and at the Fermi level can be too high.", "These states are calculated without spin–orbit coupling, which would split Au 5d and Pt 5d."], "values": {"filled_shells": {"Sc 3d": {"electrons_per_atom": 1.8, "centre_eV": -2.42, "lower_mark_eV": -5.8, "upper_mark_eV": -0.3}, "Pt 5d": {"electrons_per_atom": 9.0, "centre_eV": -3.58, "lower_mark_eV": -5.2, "upper_mark_eV": -2.6}, "Au 5d": {"electrons_per_atom": 9.6, "centre_eV": -5.51, "lower_mark_eV": -6.1, "upper_mark_eV": -3.8}}, "states_at_the_fermi_level_per_eV_per_atom": 0.64, "mean_states_per_eV_per_atom_in_ranges_from_the_fermi_level": {"−1.5 to 0 eV": 0.47, "−0.3 to 0 eV": 0.58, "0 to 0.3 eV": 0.84, "0 to 1.5 eV": 0.78}, "shares_at_the_fermi_level_percent": {"Sc 3d": 63, "Pt 5d": 4, "Au 5d": 2, "the rest": 31}, "states_at_the_fermi_level_per_eV_per_atom_of_its_element": {"Sc 3d": 0.81, "Pt 5d": 0.1, "Au 5d": 0.048}}, "structure": {"cell": {"a": 4.477, "b": 5.318, "c": 6.48}, "sites": [["Sc", "2a", 0, 0.1148, 0], ["Sc", "2b", 0.5, 0.4079, 0.3655], ["Pt", "2a", 0, 0.4068, 0.6402], ["Au", "2b", 0.5, 0.0844, 0.719]], "relaxed_in": "r²SCAN", "starting_structure": "a guess, made by putting other elements into another crystal's structure, and relaxing or resizing it with learned potentials"}, "ground_state": {"method": "r²SCAN", "program": "our DFT code", "energy_above_hull_meV_per_atom": 8, "magnetic_order": "none"}, "notes_on_the_results": {"notes": ["Within 1.5 eV of the Fermi level the density of states, per eV and atom and averaged over about 0.1 eV, is highest (1.67) at the upper end of that range. Within 1.5 eV of the Fermi level it is lowest (0.26) at the lower end of that range."]}, "run_times": {"this_property": ["Our DFT code, r²SCAN single point with density of states (8 atoms, 336 k-points, 1,950-point k-mesh for the density of states): 38 s on 16 vCPUs (AMD EPYC)."]}}